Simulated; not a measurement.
{"property": "wetting of a surface by a metal: the energies of its first pseudomorphic layers", "metal": "Ta", "substrate": "bare TiN(111), ending in Ti", "series": ["Whole layers on bare TiN(111), ending in Ti, by the metal", "Whole layers of Ta, by the substrate"], "slab": "The slab was cut from the bulk crystal, with 7 atomic layers, of which 4 are Ti. The lowest 3 are held at the bulk's places. A held layer of O covers its back. Its cell has 8 atoms. This slab's lowest state is magnetic in r²SCAN+rVV10, and more weakly so in RPBE, which wasn't checked against a measurement.", "method": "Plane-wave PAW DFT, with a dipole correction, a 16×16 k-mesh and 0.15 eV of Gaussian smearing, from which the energies are extrapolated to none. r²SCAN+rVV10 (cutoff 570 eV) chose the structures. PBEsol (510 eV), rev-vdW-DF2 (510 eV) and RPBE (510 eV) relaxed those again wherever they give a value, with no wider search. All are on r²SCAN+rVV10's lattice. In the DFT code each final energy had a search for lower electronic states with collinear spins, which doesn't try every magnetic order. There is no spin–orbit, zero-point or thermal term, and no vibrations were calculated. The free atom is in each method's lowest state, which needn't be the real atom's.", "search": "Each layer has one atom in the face's smallest cell. It was relaxed from several symmetric places on each of the lowest stacks so far. Each method then relaxed the best again from a shifted start with no symmetry, while the other places may be saddles. The face's smallest cell allows nothing with a longer period, such as a slightly denser or looser layer, a dislocation, a ripple, or an alloy or antiferromagnetic order within a layer, any of which could lie lower. The clean face is unreconstructed too, which favours wetting where the real one reconstructs.", "definitions": "A layer's energy is the best stack's with it less the best without it, for each atom, over the unstrained bulk metal. If the first is negative, a whole layer is lower than large islands on this bare surface, so the metal wets it in equilibrium. If it's positive, this pseudomorphic layer alone doesn't wet.", "known_errors": "This method missed our own mark against measurements. In r²SCAN+rVV10 the first layer's sign gave the observed growth in 29 of 35 pairs, and wrongly said 'wets' in 1 and 'does not wet' in 5, while guessing that metals alone are wetted gets 29. Most of the latter misses are cobalt's. Real growth needn't be in equilibrium, and no nitride or carbide was among those pairs. On twelve of their own faces, metals' layers, which should be zero, were within 0.04 eV of it (about 1% of their cohesive energies). The smallest cell can hold a layer that isn't stable. ", "doubts": ["Some of these results are doubtful; see the notes after them."], "layers'_energies_over_the_bulk_metal_eV": {"layer 1": {"r²SCAN+rVV10": 0.33, "PBEsol": 0.33, "rev-vdW-DF2": 0.24, "RPBE": 0.22}, "layer 2": {"r²SCAN+rVV10": 0.02, "PBEsol": 0.02, "rev-vdW-DF2": 0.02, "RPBE": 0.01}, "layer 3": {"r²SCAN+rVV10": 0.11, "PBEsol": 0.12, "rev-vdW-DF2": 0.11, "RPBE": 0.1}}, "agreement_on_the_sign": {"layer 1": "all 4 methods agree", "layer 2": "too close to tell, as a value is within 0.04 eV of zero", "layer 3": "all 4 methods agree"}, "first_layer's_change_of_the_surface_energy_J_per_m2": {"r²SCAN+rVV10": 0.67, "PBEsol": 0.67, "rev-vdW-DF2": 0.5, "RPBE": 0.45}, "first_layer's_binding_against_free_atoms_eV": {"r²SCAN+rVV10": 7.98, "PBEsol": 8.61, "rev-vdW-DF2": 8.01, "RPBE": 7.26}, "free_atom's_unpaired_electrons": {"r²SCAN+rVV10": 3.0, "PBEsol": 3.0, "rev-vdW-DF2": 3.0, "RPBE": 3.0}, "bulk_metal_cohesive_energy_eV": {"r²SCAN+rVV10": 8.3, "PBEsol": 8.93, "rev-vdW-DF2": 8.26, "RPBE": 7.48}, "in_r²SCAN+rVV10": {"surface_cell_ang": [[2.587, -1.494], [0.0, 2.987]], "bulk_metal": "bcc, with a = 3.294 Å", "principal_strains_of_the_layers_percent": {"against its own bcc (110)": [11.1, -9.3], "against fcc (111) at the same volume per atom": [1.8, 1.8]}, "clean_slab": {"work_function_eV": 4.57}, "with 1 layer": {"neighbours_beneath_from_the_first_layer_up": ["2 Ti at 2.79 Å"], "top_layer's_other_places_over_this_one_eV": {"3 Ti at 2.93 Å, and straight above Ti at a depth of 4.77 Å": 0.02, "1 Ti at 2.66 Å, and straight above Ti at a depth of 2.66 Å": 0.85}, "bader_charges_from_the_first_layer_up_e": [-0.46], "Hirshfeld_moments_from_the_first_layer_up_muB": [0.28], "top_layer's_d_band_centre_within_-10_to_8_eV_of_the_Fermi_level_eV": 1.19, "work_function_eV": 5.0, "atoms_ang": ["O 0.000 0.000 2.000", "Ti 1.725 0.000 2.950", "N 0.862 1.494 4.170", "Ti 0.000 0.000 5.389", "N 1.725 0.000 6.624", "Ti 0.855 1.482 7.857", "N -0.002 -0.002 9.056", "Ti 1.746 0.037 10.246", "Ta 3.144 -0.528 12.598"]}, "with 2 layers": {"neighbours_beneath_from_the_first_layer_up": ["1 Ti at 2.86 Å, 1 Ti at 2.87 Å and 1 Ti at 3.31 Å", "1 Ta at 2.76 Å and 1 Ta at 2.78 Å"], "bader_charges_from_the_first_layer_up_e": [-0.26, -0.12], "Hirshfeld_moments_from_the_first_layer_up_muB": [0.0, 0.14], "top_layer's_d_band_centre_within_-10_to_8_eV_of_the_Fermi_level_eV": 1.22, "work_function_eV": 4.89, "atoms_ang": ["O 0.000 0.000 2.000", "Ti 1.725 0.000 2.950", "N 0.862 1.494 4.170", "Ti 0.000 0.000 5.389", "N 1.728 0.002 6.624", "Ti 0.865 1.495 7.860", "N 0.004 0.004 9.069", "Ti 1.735 0.015 10.231", "Ta 3.184 -0.435 12.653", "Ta 4.469 -2.695 14.985"]}, "with 3 layers": {"neighbours_beneath_from_the_first_layer_up": ["1 Ti at 2.86 Å, 1 Ti at 2.87 Å and 1 Ti at 3.27 Å", "2 Ta at 2.83 Å", "1 Ta at 2.75 Å and 1 Ta at 2.76 Å, and straight above Ta at a depth of 4.72 Å"], "bader_charges_from_the_first_layer_up_e": [-0.4, 0.1, -0.09], "Hirshfeld_moments_from_the_first_layer_up_muB": [0.0, 0.0, 0.0], "top_layer's_d_band_centre_within_-10_to_8_eV_of_the_Fermi_level_eV": 1.24, "work_function_eV": 4.94, "atoms_ang": ["O 0.000 0.000 2.000", "Ti 1.725 0.000 2.950", "N 0.862 1.494 4.170", "Ti 0.000 0.000 5.389", "N 1.730 0.001 6.623", "Ti 0.869 1.493 7.858", "N 0.006 0.004 9.068", "Ti 1.738 0.018 10.231", "Ta 3.214 -0.392 12.648", "Ta 4.531 -2.685 15.050", "Ta 5.836 -4.928 17.366"]}}, "notes_on_the_results": {"doubts": ["The clean slab is magnetic in r²SCAN+rVV10, PBEsol, rev-vdW-DF2 and RPBE, which may be an artefact, and the energies there include whatever of that magnetism the metal quenches."]}, "run_times": ["r²SCAN+rVV10 relaxation of a clean slab (8 atoms): 151 s on 16 vCPUs (AMD EPYC).", "r²SCAN+rVV10 relaxation of whole layers, with the search for lower states, in the DFT code, 34 runs (9 to 11 atoms): 126 to 2,743 s each on 8 vCPUs (AMD EPYC, Intel Xeon).", "r²SCAN+rVV10 relaxation of whole layers from a shifted start, with no symmetry, in the DFT code, 3 runs (9 to 11 atoms): 194 to 331 s each on 8 vCPUs (AMD EPYC).", "PBEsol relaxation of a clean slab (8 atoms): 11 s on 16 vCPUs (AMD EPYC).", "PBEsol relaxation of whole layers, with the search for lower states, in the DFT code, 3 runs (9 to 11 atoms): 84 to 127 s each on 8 vCPUs (AMD EPYC).", "PBEsol relaxation of whole layers from a shifted start, with no symmetry, in the DFT code, 3 runs (9 to 11 atoms): 59 to 95 s each on 8 vCPUs (AMD EPYC).", "rev-vdW-DF2 relaxation of a clean slab (8 atoms): 10 s on 16 vCPUs (AMD EPYC).", "rev-vdW-DF2 relaxation of whole layers, with the search for lower states, in the DFT code, 3 runs (9 to 11 atoms): 100 to 133 s each on 8 vCPUs (AMD EPYC).", "rev-vdW-DF2 relaxation of whole layers from a shifted start, with no symmetry, in the DFT code, 3 runs (9 to 11 atoms): 70 to 89 s each on 8 vCPUs (AMD EPYC).", "RPBE relaxation of a clean slab (8 atoms): 12 s on 16 vCPUs (AMD EPYC).", "RPBE relaxation of whole layers, with the search for lower states, in the DFT code, 3 runs (9 to 11 atoms): 111 to 159 s each on 8 vCPUs (AMD EPYC).", "RPBE relaxation of whole layers from a shifted start, with no symmetry, in the DFT code, 3 runs (9 to 11 atoms): 67 to 102 s each on 8 vCPUs (AMD EPYC).", "r²SCAN+rVV10 single point of a clean slab, with the search for lower states, in the DFT code (8 atoms): 94 s on 16 vCPUs (AMD EPYC).", "r²SCAN+rVV10 states of a free atom in the DFT code (1 atoms): 64 s on 8 vCPUs (AMD EPYC).", "r²SCAN+rVV10 relaxation of a bulk metal in the DFT code (1 atoms): 18 s on 8 vCPUs (AMD EPYC).", "PBEsol single point of a clean slab, with the search for lower states, in the DFT code (8 atoms): 49 s on 16 vCPUs (AMD EPYC).", "PBEsol states of a free atom in the DFT code (1 atoms): 22 s on 8 vCPUs (AMD EPYC).", "PBEsol relaxation of a bulk metal in the DFT code (1 atoms): 12 s on 8 vCPUs (AMD EPYC).", "rev-vdW-DF2 single point of a clean slab, with the search for lower states, in the DFT code (8 atoms): 74 s on 16 vCPUs (AMD EPYC).", "rev-vdW-DF2 states of a free atom in the DFT code (1 atoms): 44 s on 8 vCPUs (AMD EPYC).", "rev-vdW-DF2 relaxation of a bulk metal in the DFT code (1 atoms): 13 s on 8 vCPUs (AMD EPYC).", "RPBE single point of a clean slab, with the search for lower states, in the DFT code (8 atoms): 52 s on 16 vCPUs (AMD EPYC).", "RPBE states of a free atom in the DFT code (1 atoms): 22 s on 8 vCPUs (AMD EPYC).", "RPBE relaxation of a bulk metal in the DFT code (1 atoms): 14 s on 8 vCPUs (AMD EPYC)."]}